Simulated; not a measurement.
{"series": "Local modes of B_Si–La_Hf in hafnon, HfSiO₄, by charge", "what_changes": "the charge", "about": "These values are gathered from the members' own records, and the series may have further members that aren't given here. A pair of members is compared in the methods that have both. The methods disagree on it if two put it in opposite orders, each by more than any stated margin, and it's otherwise too close to tell if one is within that margin. Signs are counted likewise. A percentage is null where the mean size is within the margin. Agreement between methods doesn't show that they're right.", "quantities": [{"quantity": "the harmonic wavenumber of the highest local vibrational mode of the defect's light atoms and their neighbours, in cm⁻¹", "methods_and_checks": ["Plane-wave PAW DFT in VASP, by finite displacements, in cells of 64 to 224 sites. Each method relaxes the defect itself, on one fixed lattice. A mode counts as local only outside the host's phonon bands, so a defect with none may still vibrate faster than one whose mode lies in a gap between them. Another method's value is for the mode that is highest in r²SCAN, though it may not be that method's own highest. It's r²SCAN's value times their ratio, which may be from a smaller cell or fewer k-points. A small v is a vacancy. For modes of heavier atoms, r²SCAN passed a check against 45 measured lines in semiconductors, with none in an oxide. It found no mode for one. Its harmonic values of the rest were 2.0% off on average and 9% at worst, and its changes between defects in one host were 8% off, with the right sign in 269 of the 270 that were over 3%. HSE06 was about 2% off, and PBEsol and RPBE 3 to 4% too low."], "members": [{"member": "-1", "note": "In r²SCAN it lies in the gap between the host's phonon bands, from 681 to 877 cm⁻¹. The light atom with the largest share is B (72%), which is nearest to O at 1.46 Å and O at 1.46 Å.", "r²SCAN": 743.0, "HSE06": 760.0, "PBEsol": 769.0, "RPBE": 772.0}, {"member": "0", "note": "In r²SCAN it lies 10% above the host's phonon bands. The light atom with the largest share is B (63%), which is nearest to O at 1.38 Å and O at 1.38 Å.", "r²SCAN": 1232.0, "HSE06": 1242.0, "PBEsol": 1213.0, "RPBE": 1217.0}], "agreement": {"margin": 10.0, "all methods": {"on_each_member's_sign": {"agree": 2, "disagree": 0}, "on_each_pair's_order": {"agree": 1, "disagree": 0}}, "HSE06 against r²SCAN": {"on_each_member's_sign": {"agree": 2, "disagree": 0}, "on_each_pair's_order": {"agree": 1, "disagree": 0}, "mean_difference": 13.5, "mean_absolute_difference_as_percent_of_the_mean_size": 1.4, "mean_absolute_difference_in_changes_between_members_as_percent_of_their_mean_size": 1.4}, "PBEsol against r²SCAN": {"on_each_member's_sign": {"agree": 2, "disagree": 0}, "on_each_pair's_order": {"agree": 1, "disagree": 0}, "mean_difference": 3.5, "mean_absolute_difference_as_percent_of_the_mean_size": 2.3, "mean_absolute_difference_in_changes_between_members_as_percent_of_their_mean_size": 9.2}, "RPBE against r²SCAN": {"on_each_member's_sign": {"agree": 2, "disagree": 0}, "on_each_pair's_order": {"agree": 1, "disagree": 0}, "mean_difference": 7.0, "mean_absolute_difference_as_percent_of_the_mean_size": 2.2, "mean_absolute_difference_in_changes_between_members_as_percent_of_their_mean_size": 9.0}}}]}